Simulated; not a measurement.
{"material": "I4/mmm PbF₄(001) on Fdd2 Ba₃P₄(110)", "family": "junctions of semiconductors and insulators", "design": {"substrate": "Ba3P4", "film": "PbF4", "fit": 1}, "method": "Our DFT code. r²SCAN+rVV10 with PAW at 480 eV and a dipole correction, on two stoichiometric slabs that meet at one interface, in vacuum. A metal's slab is about 12 Å thick, and another's about 18 to 22 Å, or less in the densest crystals. The learned potential PET-MAD, with D3, thins the strained film, relaxes each slab's far face, and searches the placings of a few stored endings. It moves a magnetic metal, and some other magnets, only as a whole, and those thin as a usual metal does. For up to three pairs of endings, DFT then relaxes up to 6 Å on each side of the interface, with the rest of the film rigid, and the same atoms of each slab alone. The values are those of the pair with the highest work of separation less the cost of its two cuts, which is the potential's less what the bare slabs gain in DFT. Band edges are the unstrained bulk crystals' in HSE06, plus spin–orbit shifts from r²SCAN in VASP where an element is as heavy as Cu (in a magnet, only with Se, Br, Te or I). They are lined up by the atoms' potentials in each slab's middle, and followed to the interface along any field there. Where a metal's carriers enter r²SCAN's own bands, they are read just behind the relaxed atoms. The crystals were relaxed once beforehand in VASP's r²SCAN+rVV10, and PET-MAD ranked their faces.", "check_against_measurements": {"summary": "The valence offsets were compared with published measurements on 103 pairs, whatever face was measured, and the conduction offsets on 40, many of them derived from measured gaps. They were 0.91 and 0.93 eV off (root mean square). Half of the valence offsets were within 0.38 eV, but 19 missed by over 1 eV, and the worst by 3.9 eV. Sorted afterwards, those with a face that is said to be made neutral by a partly filled plane, or with a warning of a field, did no better than predicting no change, and those with a gap of over 6 eV were about 1.2 eV off. The work and the dipole are unchecked. About a fifth of the library was added after this comparison: most of its magnets, ordered alloys and semimetals, every crystal of over 24 atoms, and those with Pr, Nd or a noble gas.", "properties": {"valence offset": {"bar": "missed, with a mean error in a change of 0.92 eV, against a bar of 0.35 and 1.76 for predicting no change", "least_change_taken_as_resolved": "0.95 eV"}, "conduction offset": {"bar": "missed, with a mean error in a change of 0.70 eV, against a bar of 0.35 and 1.42 for predicting no change", "least_change_taken_as_resolved": "0.95 eV"}}}, "known_limit": "Our DFT code often warns that a k-mesh, which is shifted off Γ, lacks the crystal's symmetry. For 107 bulk crystals with that warning, the HSE06 gaps were within 0.1 eV of VASP's. Its effect on the slabs is untested.", "no_result": "In the learned potential PET-MAD the two crystals' atoms mix at once, so the search found no abrupt interface.", "run_times": ["r²SCAN+rVV10 potentials and edges of a bulk crystal in our DFT code, 2 runs (5 to 14 atoms): 5 to 18 s each on 16 vCPUs (AMD EPYC, Intel Xeon).", "HSE06 band edges of a bulk crystal in our DFT code, 2 runs (5 to 14 atoms): 6 to 19 s each on 16 vCPUs (AMD EPYC)."]}